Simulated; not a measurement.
{"formula": "Ra3CdGe2O8", "space_group": "P-3m1", "property": "effective masses", "method": {"name": "r²SCAN without spin–orbit coupling or phonons, as the bare bands' conductivity masses, averaged over each edge's carriers at 300 K", "program": "The DFT code and BoltzTraP2 26.3.1"}, "notes": ["A carrier's mass is the harmonic mean over directions.", "The distance to the next band is the least at one k-point, among the states within 0.1 eV of the edge.", "Spin–orbit coupling on its heavy atoms can change the masses markedly.", "Coordinates of k are in the reciprocal axes of the conventional cell.", "The remaining notes are on the crystal's structure and ground state.", "Nearly all the compounds of Ra from which the hull is built are copies of like elements' compounds, so a missing competing phase is likelier than usual.", "The gap in r²SCAN is typically 20 to 30% too narrow, by our tests."], "caution": "Some of these results are doubtful; see the notes after them.", "structure": {"cell": {"a": 5.937, "c": 7.659}, "sites": [["Ra", "1a", 0, 0, 0], ["Ra", "2d", "1/3", "2/3", 0.3361], ["Cd", "1b", 0, 0, 0.5], ["Ge", "2d", "1/3", "2/3", 0.7786], ["O", "2d", "1/3", "2/3", 1.0032], ["O", "6i", 0.1739, 0.8261, 0.6896]], "relaxed_in": "r²SCAN", "starting_structure": "a guess, made by putting other elements into another crystal's structure, with its cell estimated from like compounds, by learned potentials and a fit to DFT's volumes"}, "values": {"electron_mass_mₑ": 0.33, "electron_masses_by_direction_mₑ": {"in the ab plane": 0.32, "along c": 0.34}, "electron_density_of_states_mass_mₑ": 0.32, "effective_density_of_conduction_states_at_300_K_per_cm3": 4.6e+18, "conduction_bottom_at": "Γ", "distance_to_the_next_conduction_band_eV": 2.45, "hole_mass_mₑ": 4.0, "hole_masses_by_direction_mₑ": {"in the ab plane": 5.1, "along c": 2.7}, "hole_density_of_states_mass_mₑ": 15, "effective_density_of_valence_states_at_300_K_per_cm3": 1.4e+21, "valence_top_at": "near k = (0.25, 0, 0.2)", "distance_to_the_next_valence_band_eV": 0.0}, "ground_state": {"method": "r²SCAN", "program": "dft", "energy_above_hull_meV_per_atom": 7, "magnetic_order": "none"}, "notes_on_the_results": {"on_the_method": {"known_error": "We have no test on bands as narrow as its holes', whose masses depend strongly on the functional, and whose real carriers often hop as small polarons, while in our tests the electrons' masses of 12 semiconductors were 8% off HSE06's."}}, "run_times": {"this_property": ["r²SCAN single point with band energies, 3 runs (14 atoms, 48 k-points): from 11 s (bands at 1 k-point) to 29 s (bands at 51 k-points) on 4 vCPUs (Intel Xeon), summing to 64 s.", "r²SCAN single point with band energies, 4 runs (14 atoms, 48 k-points): from 19 s (bands at 249 k-points) to 27 s (bands at 320 k-points) on 16 vCPUs (Intel Xeon), summing to 93 s.", "BoltzTraP2, band interpolation and Boltzmann transport (14 atoms, 10 bands, 531 irreducible k-points): 23 s on 4 vCPUs (Intel Xeon).", "Together these used 31 vCPU-minutes."]}}